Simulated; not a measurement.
{"what": "One Ar atom of 25 eV hits Si(100)-(2×1), with one H on each dimer atom, after adding 5.1 HF per nm², along the normal, as an ion from a plasma would", "aimed_at": "point 1 of an evenly scattered sequence", "series": "Other records change one of the energy, the projectile, the angle, the aim and the surface.", "method": "Born–Oppenheimer dynamics on r²SCAN forces from plane-wave PAW DFT in VASP, at a cutoff of 400 eV, with the PAW files Si_GW, H_GW, F_GW_new and Ar_GW, the Γ point, Gaussian smearing of 0.08 eV and no dipole correction. Our script moved the atoms by velocity Verlet, with a varying time step. The slab was relaxed in r²SCAN, to forces of 0.04 eV/Å, and starts at rest, with no thermal or zero-point motion. The Ar arrives as a neutral atom with 25 eV far from the surface, and stands for an ion that has been neutralised on its way in. The atoms at the slab's back are on weak springs, with friction and a mass of at least 16 daltons, so that they take up the shock as a deep solid would. Atoms over 6.1 Å to the side of the first contact have a weaker friction, which takes up what would have spread sideways, unless the projectile has touched them or they're off their sites. Spin-polarised states are tried as atoms come loose. They're also tried every 70 steps while a bond is broken. From 319 fs on, up to 32 more trials come every four steps while a recoil of B, C, N, O, S, Se, Mo or W that has been torn from its bonds has no moment, or has come back with a high spin (when a lower one is tried), and up to 20 of them every ten steps while a bond is broken and there's no spin. A torn recoil counts as loose. If a trial's state is lower, and the atom or group that gains the moment is loose, that gets the difference back as motion, having been pulled back by too high a state. Otherwise the difference is lost. Whatever comes clear of the slab is taken out of the cell, and its energy is corrected for the rest of its way by calculating it and the slab apart. The run ends 60 fs after the last atom had 1 eV or was on its way out, or at a limit of time or steps. It goes on for up to 510 fs after the hardest collision while a halogen, or a projectile heavier than He, is driven in and most of the energy is potential, since it may then rebound. If a bond has changed, an atom other than H is over 2 Å from its place, or the slab has gained or lost an atom, it's then relaxed with its back held, which is a sudden quench.", "surface": "The slab was cut from the bulk crystal, with 7 atomic layers and an H-capped back. The lowest 2 layers and their H are held. This is the flat monohydride, whereas a wafer that was last cleaned in HF is rougher and richer in H. The modified layer is the lowest of 10,684 structures that a search on learned potentials tried, of which r²SCAN+rVV10 in our DFT code relaxed and ranked the best. It needn't be the form that a plasma leaves. For this impact it was repeated sideways, to 2 times the area. The cell is Si₁₁₂F₁₂H₆₀, over 236 Å², and 12.1 Å thick. Here only 64 atoms count as its back, and the rest are free. Before the impact, as judged by distance, 12 of the cell's 12 F atoms are already bonded to the host (as 4 SiF₃).", "known_errors": "This is one trajectory, and no yield or mean. The first collision changes smoothly with the aim and the energy, but what leaves and what damage stays can change wholly with a shift of a few tenths of an Å, as a real surface's vibrations would bring. The surface is undamaged, where one under a plasma is soon disordered. The electrons stay in their ground state, so an ion's neutralisation energy and any heating of the electrons are left out. Along the part of its path that lies no more than 1 Å outside the slab, Lindhard and Scharff's formula puts the projectile's loss to them at 2.2 eV (9% of its energy), which is only a rough guide for so slow an atom. The usual cells' sizes and frictions were tested with the learned potential NEP89 and a ZBL repulsion, on 780 impacts of Ar at 25 to 75 eV on 13 surfaces, against cells of about 800 to 1,500 atoms, which for the amorphous ones were wider but no deeper. The projectile's fate was the same in 97%, and the energy that it kept differed by a mean 0.4% of the impact's. Where either cell lost an atom off its top, both lost as many in about 70%. The counts of broken bonds differed by 28% of their mean. This sort of impact hasn't been checked against measurements.", "doubts": ["Some of these results are doubtful; see the notes after them."], "depths": "Depths count down from the host's top, which is the highest atom of its own elements in the slab at rest, outside any loose molecule, and are negative above that. Bonds are judged by distance.", "first_atoms_near_the_line_of_flight_in_r²SCAN": [{"atom": "F", "depth_Å": -0.36, "off_the_line_by_Å": 1.55, "bonded_to": "1 Si", "its_shortest_bond_Å": 1.59, "Bader_charge_e": -0.84}, {"atom": "Si", "depth_Å": 0.49, "off_the_line_by_Å": 1.44, "bonded_to": "1 Si and 3 F", "its_shortest_bond_Å": 1.59, "Bader_charge_e": 2.14}, {"atom": "H", "depth_Å": 1.33, "off_the_line_by_Å": 1.62, "bonded_to": "1 Si", "its_shortest_bond_Å": 1.49, "Bader_charge_e": -0.59}, {"atom": "Si", "depth_Å": 2.12, "off_the_line_by_Å": 0.52, "bonded_to": "3 Si and 1 H", "its_shortest_bond_Å": 1.49, "Bader_charge_e": 0.8}], "outcome_in_r²SCAN": "The Ar is reflected, and keeps 2.15 eV (8.6% of its energy). Nothing else leaves within 437 fs. Once relaxed, atoms of the slab that have moved by over 1 Å: 5 F and 4 H (the deepest began 1.7 Å beneath the host's top), of which 2 took a like atom's place (2 with no change of bonds, as when a group turns). The furthest move is 3.72 Å. Bonds between its remaining atoms that are broken: none. New ones: none.", "the_trajectory_in_r²SCAN": {"fs": 437, "steps": 400, "the_projectile's_greatest_depth_Å": 4.22, "its_closest_approaches_Å": {"F": 1.91, "H": 2.04, "Si": 1.87}, "what_came_clear": [{"what": "Ar", "through": "the top", "clear_after_fs": 428, "kinetic_energy_far_away_eV": 2.15, "degrees_from_the_normal": 12, "turned_by_degrees": 168, "cost_of_the_rest_of_its_way_when_taken_out_eV": 0.02}], "greatest_kinetic_energy_of_one_of_the_slab's_atoms_eV": {"Si": {"in_the_trajectory": 3.01, "from_a_head-on_collision_of_two_free_atoms": 24.24}, "H": {"in_the_trajectory": 1.23, "from_a_head-on_collision_of_two_free_atoms": 2.4}, "F": {"in_the_trajectory": 2.97, "from_a_head-on_collision_of_two_free_atoms": 21.84}}, "where_the_energy_is_at_the_end_eV": {"the_motion_of_all_that_left": 2.15, "the_motion_of_all_that_stayed": 9.2, "potential_energy": 8.38, "taken_up_by_friction": 5.67, "lost_by_the_total's_error": -0.39}, "some_steps": {"columns": ["fs", "the projectile's depth, Å", "its kinetic energy, eV", "its nearest atom, Å", "the slab's kinetic energy, eV", "the potential energy, eV"], "rows": [[1.2, -3.22, 25.02, "F 3.26", 0.0, -0.02], [7.1, -2.58, 24.89, "F 2.71", 0.0, 0.11], [13.0, -1.93, 23.88, "F 2.22", 0.03, 1.08], [19.0, -1.3, 20.82, "F 1.93", 0.57, 3.62], [21.5, -1.06, 19.49, "F 1.91", 1.28, 4.23], [25.4, -0.7, 18.1, "Si 2.00", 2.68, 4.21], [32.3, -0.12, 15.73, "Si 1.96", 3.77, 5.5], [39.9, 0.41, 12.43, "Si 1.93", 4.97, 7.62], [93.1, 2.7, 4.75, "H 2.53", 8.94, 11.35], [201.8, 3.73, 1.21, "Si 2.71", 7.67, 15.25], [327.3, 0.34, 2.04, "H 2.58", 8.89, 10.91], [423.6, -2.67, 2.16, "H 3.29", 9.15, 8.68]]}}, "the_hardest_collision": {"about": "The step with the greatest force on the projectile, before anything had left. Its potential energy counts from the slab at rest and the projectile far away, and is a single point in each method on r²SCAN's structures. ", "fs": 21.5, "depth_Å": -1.06, "nearest_atom": "F", "distance_Å": 1.91, "r²SCAN_force_eV_per_Å": 12.4, "the_projectile's_kinetic_energy_eV": 19.49, "potential_energy_eV": {"r²SCAN": 4.23, "r²SCAN+rVV10": 4.12, "PBEsol": 3.92, "RPBE": 4.68}, "the_methods'_spread": "0.76 eV, which is 3% of the impact's energy"}, "afterwards": {"about": "The slab was relaxed in r²SCAN to forces of 0.04 eV/Å, which can leave a few tenths of an eV of strain. The lasting energy is that of this slab, and of each atom or group that was taken out, relaxed and at rest, over the untouched slab's and the free projectile's. The other methods' are single points on r²SCAN's structures. One k-point couples the damage to its periodic images, so each method's value includes +0.03 eV, by which a shifted 2×2 mesh changes r²SCAN's on the same structures.", "lasting_energy_eV (negative is downhill)": {"r²SCAN": 0.62, "r²SCAN+rVV10": 0.67, "PBEsol": 0.53, "RPBE": 0.54}, "methods_on_its_sign": "they agree", "starting_places_with_no_like_atom_within_1_Å": "4 F and 3 H", "the_furthest_moves_of_over_1_Å": ["H from -1.46 0.70 -1.33 to 1.05 -1.63 -2.78", "F from -2.46 4.90 -0.46 to 0.11 4.19 -0.86", "H from 1.30 2.72 1.00 to 3.83 2.78 0.78", "H from 1.17 4.81 -0.25 to 1.43 2.78 1.05", "F from -3.17 2.81 -1.70 to -2.35 4.51 -0.31", "F from 1.73 -2.30 -1.10 to 1.76 -1.76 -0.05", "F from 1.54 -0.23 0.36 to 0.63 0.37 0.76", "H from 3.30 3.99 0.52 to 2.56 4.72 0.13", "F from -0.84 2.99 -0.68 to -1.53 2.26 -1.11"]}, "starting_structure": {"about": "36 atoms at and beneath the first contact, relaxed in r²SCAN. All places are in Cartesian Å, with x and y from the aim, and z from the host's top. The line of flight crosses x = y = 0 at z = 3.01.", "cell": [[10.872, 10.872, 0.0], [-10.872, 10.872, 0.0], [0.0, 0.0, 26.1]], "r²SCAN_gap_on_these_k-points_eV": 1.63, "atoms": ["H 1.30 2.72 1.00", "H -4.53 -2.99 0.73", "H -3.05 -1.08 0.54", "F -0.21 -2.09 0.53", "H 3.30 3.99 0.52", "F 1.54 -0.23 0.36", "Si 1.97 3.58 0.00", "Si -4.05 -1.91 -0.18", "H 1.17 4.81 -0.25", "F -2.46 4.90 -0.46", "Si 0.69 -1.26 -0.49", "H -5.19 -1.06 -0.57", "F -0.84 2.99 -0.68", "F 1.73 -2.30 -1.10", "H -1.46 0.70 -1.33", "Si -1.95 3.80 -1.48", "H -1.99 -3.83 -1.50", "H 3.48 1.41 -1.59", "F -3.17 2.81 -1.70", "Si 2.47 2.45 -1.99", "Si -3.04 -2.92 -2.04", "Si -0.51 -0.13 -2.12", "H 0.77 -4.38 -2.14", "H -4.69 1.00 -2.14", "H 3.82 -1.35 -2.17", "Si 0.96 1.25 -3.35", "Si -1.82 -1.52 -3.46", "Si 0.45 -4.71 -3.56", "Si 4.15 -1.00 -3.58", "Si -1.27 4.48 -3.59", "Si 2.32 -0.09 -4.75", "Si -0.37 2.62 -4.75", "Si -3.19 -0.17 -4.78", "Si -0.45 -2.90 -4.78", "Si 0.97 -1.52 -6.07", "Si -1.80 1.25 -6.06"]}, "notes_on_the_results": {"doubts": ["The run reached its limit of steps at 437 fs, while an atom was still fast or loose or might rebound, so more might yet have happened."]}, "run_times": ["r²SCAN relaxation in VASP (184 atoms): 1,453 s on 32 vCPUs (Intel Xeon).", "single points of a free atom or molecule in VASP, in several spin states (r²SCAN) (1 atoms): 32 s on 16 vCPUs (AMD EPYC).", "a leg of a r²SCAN trajectory in VASP, 4 runs (185 atoms): 6,702 to 7,355 s each on 32 vCPUs (Intel Xeon).", "single points in VASP (r²SCAN, r²SCAN+rVV10, PBEsol, RPBE), 3 runs (184 to 185 atoms): 373 to 558 s each on 32 vCPUs (AMD EPYC, Intel Xeon).", "single points of a free atom or molecule in VASP, in several spin states (r²SCAN, r²SCAN+rVV10, PBEsol, RPBE) (1 atoms): 54 s on 16 vCPUs (AMD EPYC).", "r²SCAN relaxation in VASP, after an impact (184 atoms): 6,478 s on 32 vCPUs (AMD EPYC).", "single point in VASP (r²SCAN), 2 runs (184 atoms): 345 to 416 s each on 32 vCPUs (AMD EPYC, Intel Xeon).", "r²SCAN single point in VASP, with Bader's charges by critic2 (184 atoms): 266 s on 32 vCPUs (AMD EPYC)."]}